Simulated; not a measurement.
{"formula": "Ca3MnN4", "space_group": "Pmn2_1", "property": "magnetic ground state among collinear orders", "method": {"name": "r²SCAN", "program": "dft", "known_error": "On metals of V to Ni other than oxides and halides in our tests, it told rightly whether a magnet has a net moment or is an antiferromagnet in 82 of 96, made strong magnets' net moments 14% too large on average, and gave moments to 13 of 22 that have no magnetic order. Its competing phases and elements may have used any of our builds. Put on one zero, their energies agreed within 0.13 meV per atom in nine of ten, but about one magnetic run in fifty ended in another state."}, "notes": ["The moments are spins alone, and a site's is that within a sphere whose radius is about 0.4 of its atom's shortest bond.", "A label such as N3 counts that element's sites, in the structure's order.", "The polarisation is averaged over about 0.1 eV.", "r²SCAN can give a metal moments that are too large, or that the real one lacks, and can choose the wrong order."], "caution": "Some of these results are doubtful; see the notes after them.", "values": {"magnetic_order": "ferromagnetic", "kind_of_order_is_decided_in_this_method": false, "net_moment_μB_per_formula_unit": 1.0, "magnetisation_T": 0.094, "site_moments_μB": {"Mn": 0.85, "N3": -0.04}, "spin_polarisation_at_fermi_level_percent": 100, "whole_band_gap_of_the_insulating_spin_eV": 1.97, "list_of_orders": [{"order": "parallel spins", "energy_meV_per_magnetic_atom": 0}, {"order": "spins opposed in all of the Mn–Mn pairs at 5.10 Å, all at 6.45 Å and none at 7.45 Å", "energy_meV_per_magnetic_atom": 3.6}, {"order": "spins opposed in half of the Mn–Mn pairs at 5.10 Å, all at 6.45 Å and all at 7.45 Å", "energy_meV_per_magnetic_atom": 4.7}, {"order": "spins opposed in half of the Mn–Mn pairs at 5.10 Å, all at 6.45 Å and none at 7.45 Å", "energy_meV_per_magnetic_atom": 4.7}]}, "structure": {"cell": {"a": 7.446, "b": 6.451, "c": 5.141}, "sites": [["Ca", "2a", 0, 0.1396, 0], ["Ca", "4b", 0.2415, 0.3263, 0.5009], ["Mn", "2a", 0, 0.8183, 0.4473], ["N", "2a", 0, 0.0863, 0.5173], ["N", "2a", 0, 0.8093, 0.1164], ["N", "4b", 0.2006, 0.6931, 0.5319]], "relaxed_in": "r²SCAN", "starting_structure": "a guess, made by putting other elements into a known structure and scaling its cell"}, "ground_state": {"method": "r²SCAN", "program": "dft", "energy_above_hull_meV_per_atom": 111}, "notes_on_the_results": {"notes": ["By their coarse meshes of k-points, the list's energies can be several meV off.", "In a separate calculation of its elastic constants at 0 K, a strain lowered the structure's energy, so it came out mechanically unstable. These values are for it undistorted.", "The magnetic order is undecided, since the lowest states are too close to rank with confidence. One of them has opposed spins and no net moment, and the values are for another.", "This is the lowest state found from 16 collinear starts. The list's distances and energies, per Mn, are from rougher runs with fewer k-points, on the structure relaxed from parallel spins. With the full k-points, and relaxed only where that promised a gain, the best other state lies 3.4 meV per Mn higher. The list leaves out further states, from +4.9 up.", "It is a half-metal, with its gap in the minority spin.", "Without a U, r²SCAN may turn an insulating nitride with moments into a metal: in our tests HSE06 opened a gap of over 0.3 eV in 12 of 40 such metals."]}}